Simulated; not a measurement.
{"formula": "Sr4IrGa", "space_group": "C2/c", "property": "orbital make-up of the electronic states", "method": {"name": "r²SCAN, with Löwdin's projections of the states", "program": "our DFT code", "known_error": "In our tests on 61 crystals, our DFT code and VASP agreed within 0.05 eV on a centre and 1 point on a share nine times in ten, but another choice of orbitals often changes a share by 10 to 60% of itself, and typically moves a centre by 0.1 eV, or by 0.3 for an early metal's d and 0.7 for a metal's p."}, "notes": ["Our DFT code projects the states on free atoms' orbitals, made orthogonal by Löwdin's method, and our own script averages over energy, so counts and shares are approximate.", "A shell's centre is the mean energy of the middle 80% of its filled states, over all its element's atoms, and its marks are the means around their 10% and 90% points. Its count includes its share of the bonds, so a formally empty shell has one too.", "Energies are from the Fermi level, and states are counted down to −12 eV, or −17 for Ga 4s and Ga 4p. A shell may have gaps between its marks, so its centre is a mean and needn't be a level. Weight in a distant band can pull a mark far out, and the centre too.", "Densities of states are of both spins, and are converged to about 5%, except beside narrow peaks and in dips. Those at the Fermi level are averaged over about 0.1 eV, so beside a steep edge they take in its tail.", "The rest of the states lies in shells that aren't named, such as most elements' outer s, or in no orbital, as between the atoms. Most metals' empty p shells aren't projected on, so their neighbours' counts and shares take in part of that weight.", "The empty d shell of Sr is projected on for the shares, and not for the counts.", "The d shell of Sr is wide enough to take in part of the neighbours' states, so its weight at the Fermi level can be too high.", "These states are calculated without spin–orbit coupling, which would split Ir 5d."], "values": {"filled_shells": {"Ir 5d": {"electrons_per_atom": 8.8, "centre_eV": -1.97, "lower_mark_eV": -2.5, "upper_mark_eV": -1.2}, "Ga 4s": {"electrons_per_atom": 1.7, "centre_eV": -5.64, "lower_mark_eV": -5.9, "upper_mark_eV": -3.8}, "Ga 4p": {"electrons_per_atom": 3.4, "centre_eV": -0.87, "lower_mark_eV": -1.9, "upper_mark_eV": -0.3}}, "states_at_the_fermi_level_per_eV_per_atom": 0.34, "mean_states_per_eV_per_atom_in_ranges_from_the_fermi_level": {"−1.5 to 0 eV": 0.75, "−0.3 to 0 eV": 0.42, "0 to 0.3 eV": 0.52, "0 to 1.5 eV": 0.8}, "shares_at_the_fermi_level_percent": {"Sr 4d": 54, "Ga 4p": 21, "Ir 5d": 7, "Ga 4s": 1, "the rest": 18}, "states_at_the_fermi_level_per_eV_per_atom_of_its_element": {"Sr 4d": 0.28, "Ir 5d": 0.14, "Ga 4s": 0.012, "Ga 4p": 0.42}}, "structure": {"cell": {"a": 8.977, "b": 14.004, "c": 6.723, "beta": 105.13}, "sites": [["Sr", "8f", 0.108, 0.1663, 0.0349], ["Sr", "8f", 0.2081, 0.4294, 0.4179], ["Ir", "4e", 0, 0.0012, 0.25], ["Ga", "4e", 0, 0.6367, 0.25]], "relaxed_in": "r²SCAN", "starting_structure": "a guess, made by putting other elements into a known structure and scaling its cell"}, "ground_state": {"method": "r²SCAN", "program": "our DFT code", "energy_above_hull_meV_per_atom": 92, "magnetic_order": "none"}, "notes_on_the_results": {"notes": ["Within 1.5 eV of the Fermi level the density of states, per eV and atom and averaged over about 0.1 eV, is highest (1.27) at −1.30 eV. It stays above half of that from −2.53 to −0.73 eV, which reaches beyond those 1.5 eV. Within 1.5 eV of the Fermi level it is lowest (0.33) at −0.05 eV."]}, "run_times": {"this_property": ["Our DFT code, r²SCAN single point with density of states, 2 runs (12 atoms, 150 k-points, 810-point k-mesh for the density of states): 57 to 70 s each on 16 vCPUs (AMD EPYC).", "Of these, the runs added for the analysis of the shells (methods run: r²SCAN) used 15 vCPU-minutes.", "Of these, the runs added for the analysis of the Fermi level (methods run: r²SCAN) used 19 vCPU-minutes.", "A calculation may also rest on runs that weren't added for it."]}}